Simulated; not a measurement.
{"material": "Cmc2₁ Si₂N₂O(110) on Pnnm FeAs₂(010)", "family": "junctions of semiconductors and insulators", "design": {"substrate": "FeAs2", "film": "Si2N2O", "fit": 1}, "method": "One abrupt interface between two stoichiometric slabs in vacuum, at 0 K, with the film strained to the substrate. Indices are on the axes of each space group's standard setting. Each crystal was relaxed beforehand in r²SCAN+rVV10 in VASP. The learned potential PET-MAD ranked its faces and endings, and with D3 chose the arrangement, and but for magnetic metals and some other magnets set the film's thinning and inner displacements and each slab's far face, which DFT holds as they are. r²SCAN+rVV10 in our DFT code (PAW, 480 eV, dipole correction) relaxed up to 6 Å on each side of the interface, and the same atoms of each slab alone, for up to three pairs of endings. The values are those of the pair with the highest work of separation less the cost of its two cuts, which is the potential's less what the bare slabs gain in DFT. Band edges are those of the unstrained bulk crystals in HSE06, plus any spin–orbit shift from r²SCAN in VASP, lined up by the atoms' potentials in each slab's middle, and followed to the interface along any field there.", "check_against_measurements": {"summary": "The valence offsets were compared with published measurements on 103 pairs, whatever face was measured, and the conduction offsets on 40, many of them derived from measured gaps. They were 0.91 and 0.93 eV off (root mean square). Half of the valence offsets were within 0.38 eV, but 19 missed by over 1 eV, and the worst by 3.9 eV. Sorted afterwards, those with a face that is said to be made neutral by a partly filled plane, or with a warning of a field, did no better than predicting no change, and those with a gap of over 6 eV were about 1.2 eV off. The work and the dipole are unchecked. About a fifth of the library was added after this comparison: most of its magnets, ordered alloys and semimetals, every crystal of over 24 atoms, and those with Pr, Nd or a noble gas.", "properties": {"valence offset": {"bar": "missed, with a mean error in a change of 0.92 eV, against a bar of 0.35 and 1.76 for predicting no change", "least_change_taken_as_resolved": "0.95 eV"}, "conduction offset": {"bar": "missed, with a mean error in a change of 0.70 eV, against a bar of 0.35 and 1.42 for predicting no change", "least_change_taken_as_resolved": "0.95 eV"}}}, "warnings": ["FeAs₂ is taken to have no magnetic order, and so has no spin here, whether or not r²SCAN would give it a moment.", "Nothing tests how far the two crystals would react in time, or whether this interface could be grown. Other faces, endings or oxygen contents can give very different values."], "caution": "Some of these results are doubtful; see the notes after them.", "substrate": {"formula": "FeAs2", "space_group": "Pnnm", "lattice_lengths_A": [5.241, 5.952, 2.864], "face": "(010)", "cells_in_the_ending": 1, "outer_planes_before_relaxing": "As, Fe at 0.8 Å, As at 1.6 Å, As at 3.0 Å", "on_the_relaxed_bare_face": "each element's outermost atom lies at a depth of 0.0 Å for As and 1.0 Å for Fe", "hse06_gap_eV": 1.32, "r2scan_rvv10_gap_without_spin_orbit_coupling_eV": 0.52, "spin_orbit_coupling_included": true, "bare_ionisation_energy_eV": 5.92, "bare_electron_affinity_eV": 4.59}, "film": {"formula": "Si2N2O", "space_group": "Cmc2_1", "lattice_lengths_A": [8.874, 5.489, 4.849], "face": "(110)", "cells_in_the_ending": 1, "outer_planes_before_relaxing": "SiN, O at 0.6 Å, N at 1.2 Å, Si₂ at 1.6 Å", "on_the_relaxed_bare_face": "each element's outermost atom lies at a depth of 0.0 Å for N, 0.4 Å for Si and 0.5 Å for O", "note": "The lattice lengths are the unstrained crystal's, and the bare levels the strained film's.", "hse06_gap_eV": 6.65, "r2scan_rvv10_gap_without_spin_orbit_coupling_eV": 5.54, "spin_orbit_coupling_included": false, "bare_ionisation_energy_eV": 7.81, "bare_electron_affinity_eV": 1.15}, "fit": "3 cells of Si₂N₂O(110) on 5 of FeAs₂(010), with [1-10] along [100], in 75.0 Å² and 240 atoms; the film is strained by +0.4% and −1.6% in the plane and +0.1% along its normal", "values": {"valence_offset_eV": -1.87, "conduction_offset_eV": 3.46, "work_of_separation_J_per_m2": 1.14, "shortest_distance_across_A": 1.88, "interface_dipole_eV": 0.02, "alignment": "straddling (type I), with the lower conduction edge in FeAs₂ and the higher valence edge in FeAs₂"}, "standard_errors": {}, "definitions": {"valence_offset_eV": "The film's valence edge less the substrate's.", "conduction_offset_eV": "The film's conduction edge less the substrate's.", "work_of_separation_J_per_m2": "The energy to part the interface into two relaxed slabs, with the film still strained.", "shortest_distance_across_A": "The shortest distance between an atom of the substrate and one of the film.", "interface_dipole_eV": "How far joining raises the film's levels against the substrate's, from where a common vacuum level puts them."}, "search": ["the learned potential PET-MAD, with D3's dispersion, relaxed 32 placings, and has a work of separation of 1.31 J/m² for this one", "FeAs₂ ends, before relaxing and in one cell of its face, in As, Fe at 0.8 Å, As at 1.6 Å, As at 3.0 Å", "Si₂N₂O ends, before relaxing and in one cell of its face, in SiN, O at 0.6 Å, N at 1.2 Å, Si₂ at 1.6 Å"], "other_endings": [], "bonding": "shortest distance across 1.88 Å (N–As, the film's atom first); contacts within 1.17 times their covalent radii and 0.7 Å of both atoms' shortest: N–As 2.7 per nm² at 1.88–1.92 Å, Si–As 4.0 per nm² at 2.33–2.36 Å", "structure": {"cell_A": [[0.0, 5.241, 0.0], [-14.318, 0.0, 0.0], [0.0, 0.0, 56.0]], "symbols": "As Fe As As Fe As As Fe As As Fe As As Fe As As Fe As As Fe As As Fe As As Fe As As Fe As As Fe As As Fe As As Fe As As Fe As As Fe As As Fe As As Fe As As Fe As As Fe As As Fe As As Fe As As Fe As As Fe As As Fe As As Fe As As Fe As As Fe As As Fe As As Fe As As Fe As As Fe As As Fe As As Fe As As Fe As As Fe As As Fe As As Fe As As Fe As As Fe As As Fe As N Si O N Si Si N O Si N N Si O N Si Si N O Si N N Si O N Si Si N O Si N N Si O N Si Si N O Si N N Si O N Si Si N O Si N N Si O N Si Si N O Si N N Si O N Si Si N O Si N N Si O N Si Si N O Si N N Si O N Si Si N O Si N N Si O N Si Si N O Si N N Si O N Si Si N O Si N N Si O N Si Si N O Si N", "substrate_atoms": 120, "positions_from_the_learned_potential_A": [[-11.45, 4.29, 7.3], [-10.02, 2.69, 8.26], [-11.45, 0.96, 8.94], [-10.02, 3.56, 10.33], [-11.45, 0.0, 11.12], [-10.02, 1.67, 11.93], [-11.45, 4.31, 13.26], [-10.02, 2.62, 14.07], [-11.45, 0.94, 14.89], [-10.02, 3.56, 16.23], [-11.45, 0.0, 17.05], [-10.02, 1.69, 17.87], [-11.45, 4.31, 19.21], [-10.02, 2.62, 20.03], [-11.45, 0.94, 20.84], [-10.02, 3.56, 22.18], [-11.45, 0.0, 23.0], [-10.02, 1.69, 23.82], [-11.45, 4.3, 25.15], [-10.03, 2.63, 25.98], [-11.45, 0.95, 26.77], [-10.02, 3.6, 28.15], [-11.44, 0.11, 28.89], [-9.91, 1.69, 29.76], [-8.59, 4.29, 7.3], [-7.16, 2.69, 8.26], [-8.59, 0.96, 8.94], [-7.16, 3.56, 10.33], [-8.59, 0.0, 11.12], [-7.16, 1.67, 11.93], [-8.59, 4.31, 13.26], [-7.16, 2.62, 14.07], [-8.59, 0.94, 14.89], [-7.16, 3.56, 16.23], [-8.59, 0.0, 17.05], [-7.16, 1.69, 17.87], [-8.59, 4.31, 19.21], [-7.16, 2.62, 20.03], [-8.59, 0.94, 20.84], [-7.16, 3.56, 22.18], [-8.59, 0.0, 23.0], [-7.16, 1.69, 23.82], [-8.6, 4.29, 25.14], [-7.16, 2.61, 25.97], [-8.59, 0.93, 26.76], [-7.14, 3.59, 28.11], [-8.56, 0.03, 28.83], [-7.05, 1.6, 29.67], [-5.72, 4.29, 7.3], [-4.3, 2.69, 8.26], [-5.72, 0.96, 8.94], [-4.29, 3.56, 10.33], [-5.72, 0.0, 11.12], [-4.29, 1.67, 11.93], [-5.73, 4.31, 13.26], [-4.3, 2.62, 14.07], [-5.73, 0.94, 14.89], [-4.3, 3.56, 16.23], [-5.73, 0.0, 17.05], [-4.3, 1.69, 17.87], [-5.73, 4.31, 19.21], [-4.3, 2.62, 20.03], [-5.73, 0.94, 20.84], [-4.3, 3.56, 22.18], [-5.73, 0.0, 23.0], [-4.3, 1.69, 23.82], [-5.74, 4.28, 25.11], [-4.3, 2.62, 25.92], [-5.73, 0.92, 26.7], [-4.29, 3.6, 28.01], [-5.69, 0.02, 28.78], [-4.31, 1.69, 29.51], [-2.86, 4.29, 7.3], [-1.43, 2.69, 8.26], [-2.86, 0.96, 8.94], [-1.43, 3.56, 10.33], [-2.86, 0.0, 11.12], [-1.43, 1.67, 11.93], [-2.86, 4.31, 13.26], [-1.43, 2.62, 14.07], [-2.86, 0.94, 14.89], [-1.43, 3.56, 16.23], [-2.86, 0.0, 17.05], [-1.43, 1.69, 17.87], [-2.86, 4.31, 19.21], [-1.43, 2.62, 20.03], [-2.86, 0.94, 20.84], [-1.43, 3.56, 22.18], [-2.86, 0.0, 23.0], [-1.43, 1.69, 23.82], [-2.86, 4.28, 25.11], [-1.43, 2.62, 25.97], [-2.86, 0.93, 26.7], [-1.46, 3.59, 28.13], [-2.89, 0.04, 28.78], [-1.53, 1.62, 29.71], [-14.31, 4.29, 7.3], [-12.89, 2.69, 8.26], [-14.31, 0.96, 8.94], [-12.88, 3.56, 10.33], [-14.32, 0.0, 11.12], [-12.88, 1.67, 11.93], [0.0, 4.31, 13.26], [-12.89, 2.62, 14.07], [0.0, 0.94, 14.89], [-12.89, 3.56, 16.23], [0.0, 0.0, 17.05], [-12.89, 1.69, 17.87], [0.0, 4.31, 19.21], [-12.89, 2.62, 20.03], [0.0, 0.94, 20.84], [-12.89, 3.56, 22.18], [0.0, 0.0, 23.0], [-12.89, 1.69, 23.82], [-0.0, 4.29, 25.14], [-12.89, 2.64, 25.97], [-0.0, 0.94, 26.76], [-12.88, 3.64, 28.11], [-0.05, 0.03, 28.84], [-13.0, 1.7, 29.63], [-14.01, 1.03, 48.7], [-1.2, 0.67, 48.28], [-1.79, 4.43, 48.17], [-2.11, 1.84, 47.52], [-3.8, 1.62, 47.29], [-1.39, 3.31, 47.02], [-14.03, 3.13, 46.73], [-13.57, 0.53, 46.06], [-3.77, 4.23, 45.61], [-2.1, 3.84, 45.55], [-14.04, 4.02, 44.06], [-1.38, 3.65, 44.0], [-1.64, 2.14, 43.48], [-2.11, 4.76, 42.9], [-3.77, 4.53, 42.58], [-1.39, 0.98, 42.36], [-14.04, 0.75, 42.04], [-13.57, 3.38, 41.47], [-3.77, 1.86, 40.94], [-2.11, 1.47, 40.88], [-14.04, 1.7, 39.39], [-1.39, 1.31, 39.33], [-1.64, 5.04, 38.8], [-2.11, 2.42, 38.23], [-3.77, 2.19, 37.91], [-1.39, 3.88, 37.69], [-14.04, 3.65, 37.36], [-13.57, 1.04, 36.79], [-3.78, 4.76, 36.26], [-2.11, 4.38, 36.19], [-14.04, 4.58, 34.72], [-1.39, 4.22, 34.64], [-1.67, 2.72, 34.08], [-2.1, 0.11, 33.52], [-3.77, 5.11, 33.21], [-1.32, 1.57, 32.98], [-13.97, 1.35, 32.75], [-13.71, 3.99, 32.07], [-3.72, 2.43, 31.63], [-2.04, 2.1, 31.5], [-4.47, 1.03, 48.7], [-5.97, 0.67, 48.28], [-6.56, 4.43, 48.17], [-6.89, 1.84, 47.52], [-8.57, 1.62, 47.29], [-6.16, 3.31, 47.02], [-4.49, 3.13, 46.73], [-4.02, 0.53, 46.06], [-8.55, 4.23, 45.61], [-6.88, 3.84, 45.55], [-4.49, 4.02, 44.06], [-6.16, 3.65, 44.0], [-6.42, 2.14, 43.48], [-6.88, 4.76, 42.9], [-8.54, 4.53, 42.58], [-6.16, 0.98, 42.36], [-4.5, 0.75, 42.04], [-4.03, 3.38, 41.47], [-8.55, 1.86, 40.94], [-6.89, 1.47, 40.88], [-4.5, 1.7, 39.39], [-6.16, 1.31, 39.33], [-6.42, 5.04, 38.8], [-6.88, 2.42, 38.23], [-8.54, 2.19, 37.91], [-6.16, 3.88, 37.69], [-4.5, 3.65, 37.36], [-4.03, 1.04, 36.79], [-8.54, 4.76, 36.27], [-6.87, 4.37, 36.19], [-4.49, 4.59, 34.69], [-6.16, 4.2, 34.62], [-6.43, 2.71, 34.03], [-6.88, 0.06, 33.51], [-8.56, 5.09, 33.28], [-6.23, 1.55, 32.91], [-4.53, 1.32, 32.66], [-4.04, 3.96, 32.07], [-8.82, 2.44, 31.74], [-7.12, 2.06, 31.48], [-9.24, 1.03, 48.7], [-10.74, 0.67, 48.28], [-11.33, 4.43, 48.17], [-11.66, 1.84, 47.52], [-13.35, 1.62, 47.29], [-10.93, 3.31, 47.02], [-9.26, 3.13, 46.73], [-8.79, 0.53, 46.06], [-13.32, 4.23, 45.61], [-11.65, 3.84, 45.55], [-9.26, 4.02, 44.06], [-10.93, 3.65, 44.0], [-11.19, 2.14, 43.48], [-11.66, 4.76, 42.9], [-13.32, 4.53, 42.58], [-10.93, 0.98, 42.36], [-9.27, 0.75, 42.04], [-8.8, 3.38, 41.47], [-13.32, 1.86, 40.94], [-11.66, 1.47, 40.88], [-9.27, 1.7, 39.39], [-10.93, 1.31, 39.33], [-11.19, 5.04, 38.8], [-11.66, 2.42, 38.23], [-13.32, 2.19, 37.91], [-10.93, 3.88, 37.69], [-9.27, 3.65, 37.36], [-8.8, 1.04, 36.79], [-13.32, 4.77, 36.27], [-11.65, 4.46, 36.26], [-9.25, 4.52, 34.74], [-10.92, 4.12, 34.75], [-11.14, 2.51, 34.64], [-11.64, 5.22, 33.61], [-13.3, 5.08, 33.24], [-10.92, 1.54, 33.33], [-9.25, 1.36, 32.98], [-8.91, 4.03, 32.08], [-13.05, 2.5, 31.82], [-11.44, 2.44, 32.04]], "relaxed_positions_A": [[-11.45, 4.29, 7.3], [-10.02, 2.69, 8.26], [-11.45, 0.96, 8.94], [-10.02, 3.56, 10.33], [-11.45, 0.0, 11.12], [-10.02, 1.67, 11.93], [-11.45, 4.31, 13.26], [-10.02, 2.62, 14.07], [-11.45, 0.94, 14.89], [-10.02, 3.56, 16.23], [-11.45, 0.0, 17.05], [-10.02, 1.69, 17.87], [-11.45, 4.31, 19.21], [-10.02, 2.62, 20.03], [-11.45, 0.94, 20.84], [-10.02, 3.56, 22.18], [-11.45, 0.0, 23.0], [-10.02, 1.69, 23.82], [-11.45, 4.31, 25.18], [-10.01, 2.62, 26.0], [-11.43, 0.96, 26.82], [-9.96, 3.6, 28.17], [-11.21, 0.12, 28.92], [-9.84, 1.72, 29.84], [-8.59, 4.29, 7.3], [-7.16, 2.69, 8.26], [-8.59, 0.96, 8.94], [-7.16, 3.56, 10.33], [-8.59, 0.0, 11.12], [-7.16, 1.67, 11.93], [-8.59, 4.31, 13.26], [-7.16, 2.62, 14.07], [-8.59, 0.94, 14.89], [-7.16, 3.56, 16.23], [-8.59, 0.0, 17.05], [-7.16, 1.69, 17.87], [-8.59, 4.31, 19.21], [-7.16, 2.62, 20.03], [-8.59, 0.94, 20.84], [-7.16, 3.56, 22.18], [-8.59, 0.0, 23.0], [-7.16, 1.69, 23.82], [-8.59, 4.28, 25.15], [-7.15, 2.6, 26.0], [-8.59, 0.93, 26.76], [-7.13, 3.6, 28.13], [-8.49, 0.04, 28.85], [-7.05, 1.59, 29.72], [-5.72, 4.29, 7.3], [-4.3, 2.69, 8.26], [-5.72, 0.96, 8.94], [-4.29, 3.56, 10.33], [-5.72, 0.0, 11.12], [-4.29, 1.67, 11.93], [-5.73, 4.31, 13.26], [-4.3, 2.62, 14.07], [-5.73, 0.94, 14.89], [-4.3, 3.56, 16.23], [-5.73, 0.0, 17.05], [-4.3, 1.69, 17.87], [-5.73, 4.31, 19.21], [-4.3, 2.62, 20.03], [-5.73, 0.94, 20.84], [-4.3, 3.56, 22.18], [-5.73, 0.0, 23.0], [-4.3, 1.69, 23.82], [-5.74, 4.27, 25.12], [-4.31, 2.62, 25.94], [-5.73, 0.92, 26.71], [-4.31, 3.61, 28.01], [-5.69, 0.03, 28.82], [-4.32, 1.7, 29.57], [-2.86, 4.29, 7.3], [-1.43, 2.69, 8.26], [-2.86, 0.96, 8.94], [-1.43, 3.56, 10.33], [-2.86, 0.0, 11.12], [-1.43, 1.67, 11.93], [-2.86, 4.31, 13.26], [-1.43, 2.62, 14.07], [-2.86, 0.94, 14.89], [-1.43, 3.56, 16.23], [-2.86, 0.0, 17.05], [-1.43, 1.69, 17.87], [-2.86, 4.31, 19.21], [-1.43, 2.62, 20.03], [-2.86, 0.94, 20.84], [-1.43, 3.56, 22.18], [-2.86, 0.0, 23.0], [-1.43, 1.69, 23.82], [-2.86, 4.27, 25.12], [-1.45, 2.6, 26.0], [-2.88, 0.92, 26.71], [-1.5, 3.58, 28.16], [-2.97, 0.04, 28.79], [-1.59, 1.61, 29.76], [-14.31, 4.29, 7.3], [-12.89, 2.69, 8.26], [-14.31, 0.96, 8.94], [-12.88, 3.56, 10.33], [-14.32, 0.0, 11.12], [-12.88, 1.67, 11.93], [0.0, 4.31, 13.26], [-12.89, 2.62, 14.07], [0.0, 0.94, 14.89], [-12.89, 3.56, 16.23], [0.0, 0.0, 17.05], [-12.89, 1.69, 17.87], [0.0, 4.31, 19.21], [-12.89, 2.62, 20.03], [0.0, 0.94, 20.84], [-12.89, 3.56, 22.18], [0.0, 0.0, 23.0], [-12.89, 1.69, 23.82], [-0.0, 4.3, 25.17], [-12.88, 2.65, 26.0], [-0.02, 0.94, 26.8], [-12.89, 3.73, 28.18], [-0.27, 0.06, 28.88], [-12.99, 1.62, 29.56], [-14.0, 0.98, 48.76], [-1.19, 0.61, 48.34], [-1.78, 4.37, 48.23], [-2.1, 1.78, 47.58], [-3.79, 1.56, 47.35], [-1.38, 3.25, 47.08], [-14.02, 3.07, 46.79], [-13.55, 0.47, 46.12], [-3.76, 4.17, 45.67], [-2.09, 3.78, 45.61], [-14.03, 3.97, 44.12], [-1.37, 3.59, 44.06], [-1.63, 2.08, 43.54], [-2.1, 4.71, 42.97], [-3.76, 4.48, 42.64], [-1.38, 0.93, 42.43], [-14.03, 0.69, 42.1], [-13.56, 3.32, 41.53], [-3.76, 1.81, 41.0], [-2.1, 1.42, 40.94], [-14.03, 1.64, 39.45], [-1.38, 1.25, 39.39], [-1.63, 4.98, 38.86], [-2.1, 2.37, 38.29], [-3.76, 2.14, 37.97], [-1.38, 3.83, 37.75], [-14.03, 3.6, 37.43], [-13.56, 0.98, 36.86], [-3.76, 4.71, 36.32], [-2.1, 4.32, 36.25], [-14.02, 4.52, 34.77], [-1.37, 4.15, 34.69], [-1.64, 2.64, 34.14], [-2.09, 0.04, 33.57], [-3.76, 5.06, 33.28], [-1.3, 1.5, 33.03], [-13.96, 1.25, 32.75], [-13.66, 3.88, 32.11], [-3.72, 2.4, 31.72], [-2.05, 2.05, 31.57], [-4.46, 0.98, 48.76], [-5.96, 0.61, 48.34], [-6.55, 4.37, 48.23], [-6.88, 1.78, 47.58], [-8.56, 1.56, 47.35], [-6.15, 3.25, 47.08], [-4.48, 3.07, 46.79], [-4.01, 0.47, 46.12], [-8.53, 4.17, 45.67], [-6.87, 3.78, 45.61], [-4.48, 3.97, 44.12], [-6.14, 3.59, 44.06], [-6.4, 2.08, 43.54], [-6.87, 4.71, 42.97], [-8.53, 4.48, 42.64], [-6.15, 0.93, 42.43], [-4.49, 0.69, 42.1], [-4.02, 3.32, 41.53], [-8.53, 1.81, 41.0], [-6.87, 1.42, 40.94], [-4.49, 1.64, 39.45], [-6.15, 1.25, 39.39], [-6.4, 4.98, 38.86], [-6.87, 2.37, 38.29], [-8.53, 2.14, 37.97], [-6.15, 3.83, 37.75], [-4.49, 3.6, 37.43], [-4.02, 0.98, 36.86], [-8.53, 4.7, 36.34], [-6.86, 4.32, 36.25], [-4.47, 4.53, 34.76], [-6.15, 4.14, 34.69], [-6.44, 2.65, 34.11], [-6.86, 0.0, 33.57], [-8.55, 5.04, 33.36], [-6.22, 1.49, 32.99], [-4.52, 1.28, 32.74], [-4.07, 3.93, 32.12], [-8.77, 2.41, 31.83], [-7.08, 2.02, 31.55], [-9.23, 0.98, 48.76], [-10.73, 0.61, 48.34], [-11.32, 4.37, 48.23], [-11.65, 1.78, 47.58], [-13.34, 1.56, 47.35], [-10.92, 3.25, 47.08], [-9.25, 3.07, 46.79], [-8.78, 0.47, 46.12], [-13.31, 4.17, 45.67], [-11.64, 3.78, 45.61], [-9.25, 3.97, 44.12], [-10.92, 3.59, 44.06], [-11.18, 2.08, 43.54], [-11.65, 4.71, 42.97], [-13.31, 4.48, 42.64], [-10.92, 0.93, 42.43], [-9.26, 0.69, 42.1], [-8.79, 3.32, 41.53], [-13.31, 1.81, 41.0], [-11.65, 1.42, 40.94], [-9.26, 1.64, 39.45], [-10.92, 1.25, 39.39], [-11.18, 4.98, 38.86], [-11.65, 2.37, 38.29], [-13.31, 2.14, 37.97], [-10.92, 3.83, 37.75], [-9.26, 3.6, 37.43], [-8.79, 0.98, 36.86], [-13.31, 4.71, 36.33], [-11.64, 4.39, 36.31], [-9.24, 4.46, 34.81], [-10.92, 4.06, 34.8], [-11.16, 2.46, 34.63], [-11.62, 5.15, 33.64], [-13.28, 4.99, 33.27], [-10.92, 1.48, 33.35], [-9.23, 1.32, 33.05], [-8.91, 3.99, 32.15], [-13.04, 2.39, 31.79], [-11.42, 2.28, 31.99]], "largest_force_eV_per_A": 0.046}, "notes_on_the_results": {"warnings": ["The joined cell has next to no gap in r²SCAN, so the offsets depend on how the states there are filled."]}, "run_times": ["structure search with the learned potential PET-MAD and D3 (240 atoms): 464 s on 16 vCPUs (Intel Xeon).", "r²SCAN+rVV10 potentials and edges of a bulk crystal in our DFT code, 2 runs (6 to 10 atoms): 11 to 12 s each on 16 vCPUs (AMD EPYC).", "HSE06 band edges of a bulk crystal in our DFT code, 2 runs (6 to 10 atoms): 7 to 8 s each on 16 vCPUs (AMD EPYC).", "r²SCAN+rVV10 relaxation of a slab in our DFT code, 3 runs (120 to 240 atoms): 72 to 4,151 s each on 16 vCPUs (Intel Xeon).", "r²SCAN+rVV10 single point of a slab in our DFT code, 3 runs (120 to 240 atoms): 63 to 326 s each on 16 vCPUs (AMD EPYC, Intel Xeon)."]}